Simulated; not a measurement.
{"series": "Adsorption of O on amorphous Al₂O₃", "what_changes": "how the surface is ended", "about": "These values are gathered from the members' own records, and the series may have further members that aren't given here. A pair of members is compared in the methods that have both. The methods disagree on it if two put it in opposite orders, each by more than any stated margin, and it's otherwise too close to tell if one is within that margin. Signs are counted likewise. A percentage is null where the mean size is within the margin. Agreement between methods doesn't show that they're right.", "quantities": [{"quantity": "adsorption energy, in eV", "methods_and_checks": ["Plane-wave PAW DFT, with one adsorbate in a periodic slab's cell. A learned potential proposed the poses, r²SCAN+rVV10 relaxed the best, and the other functionals took its lowest structure, which they relaxed again on metals and left as it was elsewhere, so another form may be lower in them. Each value is for the lowest structure found in which the adsorbate stays whole, counted from the clean slab and the free adsorbate, and is negative for binding. A member that reacted in every start, or in effect in its lowest structure, is missing. Reactions weren't searched for and no barrier was calculated, so a member with no remark on a lower product may be only metastable too. Members can also differ in their cell, as each one's coverage shows, and unlike surfaces in their slab's thickness and in how fully they're ended."], "members": [{"member": "bare amorphous Al₂O₃", "note": "0.9 per nm²; O bonded to the surface's Al at 1.74 Å; its class is unchecked against measurements", "r²SCAN+rVV10": -2.28, "rev-vdW-DF2": -2.59, "RPBE-D3": -2.27, "HSE06-D3": -2.1, "ωB97M-V": -2.14}, {"member": "amorphous Al₂O₃ with 7.2 F per nm²", "note": "0.9 per nm²; O bonded to the surface's Al at 1.83 Å, with 1 Al–O bond of the slab opened, reaching below the outermost atoms; counted from a metastable form of the clean slab; its class is unchecked against measurements", "r²SCAN+rVV10": -2.16, "rev-vdW-DF2": -2.48, "RPBE-D3": -2.07, "HSE06-D3": -1.99, "ωB97M-V": -2.08}, {"member": "amorphous Al₂O₃ with 7.2 OH per nm²", "note": "0.9 per nm²; O bonded to the surface's Al at 1.93 Å, hydrogen-bonded, with 1 O–H bond of the slab opened, reaching below the outermost atoms; counted from a metastable form of the clean slab; the search also met a lower product of a reaction, at -1.89 eV in r²SCAN+rVV10; its class is unchecked against measurements", "r²SCAN+rVV10": -1.85, "rev-vdW-DF2": -2.16, "RPBE-D3": -1.75, "HSE06-D3": -1.61, "ωB97M-V": -1.75}], "agreement": {"margin": 0.05, "all methods": {"on_each_member's_sign": {"agree": 3, "disagree": 0}, "on_each_pair's_order": {"agree": 3, "disagree": 0}}, "rev-vdW-DF2 against r²SCAN+rVV10": {"on_each_member's_sign": {"agree": 3, "disagree": 0}, "on_each_pair's_order": {"agree": 3, "disagree": 0}, "mean_difference": -0.313, "mean_absolute_difference_as_percent_of_the_mean_size": 14.9, "mean_absolute_difference_in_changes_between_members_as_percent_of_their_mean_size": 2.3}, "RPBE-D3 against r²SCAN+rVV10": {"on_each_member's_sign": {"agree": 3, "disagree": 0}, "on_each_pair's_order": {"agree": 3, "disagree": 0}, "mean_difference": 0.0667, "mean_absolute_difference_as_percent_of_the_mean_size": 3.2, "mean_absolute_difference_in_changes_between_members_as_percent_of_their_mean_size": 20.9}, "HSE06-D3 against r²SCAN+rVV10": {"on_each_member's_sign": {"agree": 3, "disagree": 0}, "on_each_pair's_order": {"agree": 3, "disagree": 0}, "mean_difference": 0.197, "mean_absolute_difference_as_percent_of_the_mean_size": 9.4, "mean_absolute_difference_in_changes_between_members_as_percent_of_their_mean_size": 16.3}, "ωB97M-V against r²SCAN+rVV10": {"on_each_member's_sign": {"agree": 3, "disagree": 0}, "on_each_pair's_order": {"agree": 3, "disagree": 0}, "mean_difference": 0.107, "mean_absolute_difference_as_percent_of_the_mean_size": 5.1, "mean_absolute_difference_in_changes_between_members_as_percent_of_their_mean_size": 14.0}}}]}